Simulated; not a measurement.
{"formula": "Zr6BAs2", "space_group": "P-62m", "property": "plasma frequency and Fermi velocity", "method": {"name": "r²SCAN", "program": "The DFT code and BoltzTraP2 26.3.1", "known_error": "In our tests on 28 metals, its plasma frequencies missed the measured ones by 13% in the median and were mostly too high, most of all in the magnets Fe and FeSn, at 1.7 and 2.6 times the measured."}, "notes": ["BoltzTraP2 interpolated the bands from 120 irreducible k-points. The sums over the Fermi surface are at 300 K, without spin–orbit coupling. The plasma frequency is Drude's, unscreened. All electrons are taken to have one mean free path λ, which isn't calculated. Correlations that make electrons heavier are left out."], "structure": {"cell": {"a": 7.291, "c": 3.671}, "sites": [["Zr", "3f", 0.4053, 0, 0], ["Zr", "3g", 0.7611, 0, 0.5], ["B", "1a", 0, 0, 0], ["As", "2d", "1/3", "2/3", 0.5]], "relaxed_in": "r²SCAN", "starting_structure": "a guess, made by putting other elements into a known structure and scaling its cell"}, "values": {"plasma_frequency_eV": 2.28, "rms_fermi_velocity_1e5_m_per_s": 4.1, "resistivity_times_mean_free_path_1e-16_ohm_m2": 40.1, "lowest_plasma_frequency_eV": 1.3, "highest_plasma_frequency_eV": 3.5, "resistivity_times_mean_free_path_along_best_axis_1e-16_ohm_m2": 17.6, "resistivity_times_mean_free_path_along_worst_axis_1e-16_ohm_m2": 113}, "ground_state": {"method": "r²SCAN", "program": "dft", "energy_above_hull_meV_per_atom": 15, "magnetic_order": "none"}, "notes_on_the_results": {"notes": ["The plasma frequency is 1.30 eV in the ab plane and 3.50 along c, with a root mean square of 2.28. On their own k-mesh, these sums have 0.22 states per eV and atom at the Fermi level.", "The resistivity times λ is 113 × 10⁻¹⁶ Ω m² in the ab plane and 17.6 along c, with a harmonic mean of 40.1."]}, "run_times": {"this_property": ["r²SCAN single point with band energies (9 atoms, 396 k-points, bands at 56 k-points): 29 s on 4 vCPUs (Intel Xeon).", "r²SCAN single point with band energies, 2 runs (9 atoms, 396 k-points): 14 s (bands at 120 k-points) and 23 s (bands at 320 k-points) on 16 vCPUs (Intel Xeon).", "BoltzTraP2, band interpolation and Boltzmann transport, 2 runs (9 atoms, 4 bands): 4 s (120 irreducible k-points) and 5 s (56 irreducible k-points) on 4 vCPUs (AMD EPYC).", "Together these used 12 vCPU-minutes."]}}